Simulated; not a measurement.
{"material": "P6₃/mmc Co(10-10) on P6₃/mmc MnTe(10-12)", "family": "metals on semiconductors and insulators", "design": {"substrate": "MnTe", "film": "Co", "fit": 1}, "method": "One abrupt interface between two stoichiometric slabs in vacuum, at 0 K, with the film strained to the substrate. Indices are on the axes of each space group's standard setting. Each crystal was relaxed beforehand in r²SCAN+rVV10 in VASP. The learned potential PET-MAD ranked its faces and endings, and with D3 chose the arrangement, and but for magnetic metals and some other magnets set the film's thinning and inner displacements and each slab's far face, which DFT holds as they are. r²SCAN+rVV10 in our DFT code (PAW, 480 eV, dipole correction) relaxed up to 6 Å on each side of the interface, and the same atoms of each slab alone, for up to three pairs of endings. The values are those of the pair with the highest work of separation less the cost of its two cuts, which is the potential's less what the bare slabs gain in DFT. Band edges are those of the unstrained bulk crystals in HSE06, plus any spin–orbit shift from r²SCAN in VASP, lined up by the atoms' potentials in each slab's middle, and followed to the interface along any field there.", "check_against_measurements": {"summary": "The barriers were compared with published measurements on 249 pairs, whatever face was measured and with a pair's two barriers related by its measured gap, and were 0.45 eV off for electrons and 0.53 for holes (root mean square), with the largest misses on wide gaps. Their differences between two substrates under one metal beat predicting none, though for electrons only narrowly without the gaps of over 5 eV, but those between two metals on one substrate didn't: they were 0.44 eV off against 0.38, though 70% of those measured at 0.2 eV or more had the right sign. The works were compared with those of 62 pairs, mostly from liquid drops on ceramics or glass and then raised by 28% (the median by which the solid metals' calculated surface energies exceed their liquids' measured surface tensions), and were 0.76 J/m² too high on average, most of all on nitrides, SiC and diamond, and their differences were worse than predicting none (1.04 against 0.54 J/m²). The dipole is unchecked. Where two metals' barriers were calculated to differ by 0.65 eV or more, the measured difference was typically a third of that, so a ranking of metals is the calculation's, and may not hold in real contacts. The 25 electron barriers that were calculated at 0.6 eV or less, with 1.5 eV or more for holes, were 0.5 eV too low on average. About a fifth of the library was added after this comparison: most of its magnets, ordered alloys and semimetals, every crystal of over 24 atoms, and those with Pr, Nd or a noble gas. Eleven electron barriers with those metals, seven of them Cr's, were then 0.77 eV off, or 0.43 without Cr on BN, which was 2.2 eV too low. Three more were stopped unfinished.", "properties": {"electron barrier": {"bar": "missed, with an error in a change of substrate of 0.63 eV, against a bar of 0.40 and 1.31 for predicting no change", "least_change_taken_as_resolved": "0.65 eV"}, "hole barrier": {"bar": "missed, with an error in a change of substrate of 0.80 eV, against a bar of 0.40 and 1.71 for predicting no change", "least_change_taken_as_resolved": "0.8 eV"}}, "failed": {"a barrier's change between two metals on one substrate": "an error of 0.44 eV, against a bar of 0.40 and 0.38 for predicting no change", "work of separation": "an error in a change of 1.04 J/m², against a bar of 0.45 and 0.54 for predicting no change"}}, "known_limit": "Against measurements of liquid metals on crystals with a gap, this method's works of separation did worse than predicting no change. They are those of ideal, clean faces, and can be many times the measured ones, above all on diamond, SiC and nitrides.", "warnings": ["HSE06 can miss a magnet's gap by over 1 eV. It makes those of iron(III)'s and chromium(III)'s oxides too wide, and those of manganese(II)'s compounds too narrow.", "Only one relative direction of the two magnets' spins was tried.", "Nothing tests how far the two crystals would react in time, or whether this interface could be grown. Other faces, endings or oxygen contents can give very different values."], "caution": "Some of these results are doubtful; see the notes after them.", "substrate": {"formula": "MnTe", "space_group": "P6_3/mmc", "lattice_lengths_A": [4.113, 4.113, 6.571], "face": "(10-12)", "cells_in_the_ending": 1, "outer_planes_before_relaxing": "Te, Mn₂ at 0.4 Å, Te at 0.8 Å, Te at 2.4 Å", "on_the_relaxed_bare_face": "each element's outermost atom lies at a depth of 0.0 Å for Te and 0.6 Å for Mn", "space_group_note": "The group is that without the spins. The cell was relaxed in a magnetic order of lower symmetry.", "hse06_gap_eV": 1.07, "r2scan_rvv10_gap_without_spin_orbit_coupling_eV": 0.75, "spin_orbit_coupling_included": true, "bare_ionisation_energy_eV": 4.63, "bare_electron_affinity_eV": 3.57}, "film": {"formula": "Co", "space_group": "P6_3/mmc", "lattice_lengths_A": [2.466, 2.466, 4.003], "face": "(10-10)", "cells_in_the_ending": 1, "outer_planes_before_relaxing": "Co, Co at 0.7 Å, Co at 2.1 Å, Co at 2.8 Å", "note": "The lattice lengths are the unstrained crystal's, and the bare levels the strained film's.", "bare_work_function_eV": 4.84}, "fit": "4 cells of Co(10-10) on 1 of MnTe(10-12), with [0001] along [1-210], in 39.9 Å² and 88 atoms; the film is strained by +2.8% and −1.8% in the plane and −0.5% along its normal", "values": {"electron_barrier_eV": 0.69, "hole_barrier_eV": 0.37, "work_of_separation_J_per_m2": 1.92, "shortest_distance_across_A": 2.45, "interface_dipole_eV": 0.58}, "standard_errors": {}, "definitions": {"electron_barrier_eV": "The substrate's conduction edge less the Fermi level.", "hole_barrier_eV": "The Fermi level less the substrate's valence edge.", "work_of_separation_J_per_m2": "The energy to part the interface into two relaxed slabs, with the film still strained.", "shortest_distance_across_A": "The shortest distance between an atom of the substrate and one of the film.", "interface_dipole_eV": "How far joining raises the film's levels against the substrate's, from where a common vacuum level puts them."}, "search": ["the learned potential PET-MAD, with D3's dispersion, relaxed 32 placings, and has a work of separation of 2.23 J/m² for this one", "MnTe ends, before relaxing and in one cell of its face, in Te, Mn₂ at 0.4 Å, Te at 0.8 Å, Te at 2.4 Å", "Co ends, before relaxing and in one cell of its face, in Co, Co at 0.7 Å, Co at 2.1 Å, Co at 2.8 Å", "the potential has no spin, and was given Mg in place of Mn and Ni in place of Co", "in the search, ferromagnetic Co kept its bulk's structure throughout"], "other_endings": [], "bonding": "shortest distance across 2.45 Å (Co–Mn, the film's atom first); contacts within 1.17 times their covalent radii and 0.7 Å of both atoms' shortest: Co–Mn 22.6 per nm² at 2.45–3.09 Å, Co–Te 12.5 per nm² at 2.50–2.92 Å", "magnetism": ["bulk MnTe is antiferromagnetic, with 4.3 µB on Mn, which came lowest from 6 collinear starts in VASP's r²SCAN before it was relaxed, by 33 meV for each magnetic atom; longer and non-collinear orders weren't tried, and the real crystal's may differ", "in our DFT code's spheres, which differ from VASP's, its magnetic atoms nearest the interface have 4.0 to 4.3 µB on Mn, against 4.3 to 4.4 µB on Mn at the bare face; inside the slab they have 4.4 µB on Mn", "MnTe's cells are counted as magnetic ones, and its slab's moments needn't cancel", "MnTe's spin–orbit shifts are for one arbitrary direction of its spins", "with spins started as in the bulk, the joined cell has 85.7 µB, and its parts 86.9"], "moments_of_the_structures_atoms_bohr_magnetons": [-0.03, 4.4, -4.45, -0.0, 0.01, 4.43, -4.41, -0.01, 0.0, 4.37, -4.37, -0.0, 0.0, 4.36, -4.35, -0.0, 0.0, 4.35, -4.35, 0.0, -0.0, 4.35, -4.35, 0.0, 0.0, 4.35, -4.36, 0.0, -0.0, 4.38, -4.35, 0.0, 0.01, 4.36, -4.32, -0.02, 0.02, 4.03, -4.27, 0.03, 2.07, 1.96, 1.93, 1.89, 1.89, 1.89, 1.89, 1.91, 1.91, 1.94, 1.88, 1.86, 2.07, 1.96, 1.92, 1.9, 1.88, 1.91, 1.9, 1.92, 1.91, 1.86, 1.99, 1.86, 2.07, 1.96, 1.93, 1.9, 1.88, 1.89, 1.89, 1.9, 1.91, 1.96, 1.93, 1.84, 2.06, 1.96, 1.92, 1.9, 1.89, 1.91, 1.91, 1.91, 1.9, 1.85, 1.97, 1.97], "structure": {"cell_A": [[4.113, 0.0, 0.0], [0.0, 9.691, 0.0], [0.0, 0.0, 50.4]], "symbols": "Te Mn Mn Te Te Mn Mn Te Te Mn Mn Te Te Mn Mn Te Te Mn Mn Te Te Mn Mn Te Te Mn Mn Te Te Mn Mn Te Te Mn Mn Te Te Mn Mn Te Co Co Co Co Co Co Co Co Co Co Co Co Co Co Co Co Co Co Co Co Co Co Co Co Co Co Co Co Co Co Co Co Co Co Co Co Co Co Co Co Co Co Co Co Co Co Co Co", "substrate_atoms": 40, "positions_from_the_learned_potential_A": [[2.06, 2.89, 7.11], [2.05, 5.64, 7.92], [0.0, 1.05, 7.75], [2.06, 8.47, 7.88], [0.0, 5.33, 9.8], [0.0, 8.21, 10.08], [2.06, 3.22, 10.06], [0.0, 1.31, 10.62], [2.06, 7.89, 12.31], [2.06, 1.06, 12.71], [0.0, 5.9, 12.71], [2.06, 3.92, 13.11], [4.11, 0.82, 14.72], [0.0, 3.68, 15.12], [2.06, 8.52, 15.12], [0.0, 6.54, 15.53], [2.06, 3.43, 17.14], [2.06, 6.29, 17.54], [0.0, 1.45, 17.54], [2.06, 9.15, 17.94], [4.11, 6.05, 19.55], [0.0, 8.91, 19.95], [2.06, 4.07, 19.95], [0.0, 2.08, 20.36], [2.06, 8.67, 21.97], [2.06, 1.84, 22.37], [0.0, 6.68, 22.37], [2.06, 4.7, 22.77], [4.11, 1.6, 24.38], [0.0, 4.46, 24.78], [2.06, 9.3, 24.78], [0.01, 7.26, 25.31], [2.05, 4.18, 27.07], [2.08, 7.02, 27.37], [4.09, 2.09, 27.21], [2.06, 0.16, 27.61], [3.97, 6.95, 29.7], [1.69, 9.28, 30.3], [1.93, 4.73, 30.17], [0.33, 2.31, 30.05], [1.56, 3.46, 43.29], [3.61, 2.25, 42.58], [1.56, 4.67, 41.16], [3.61, 3.46, 40.45], [1.56, 3.46, 39.04], [3.61, 2.25, 38.33], [1.56, 4.67, 36.91], [3.61, 3.46, 36.21], [1.56, 3.46, 34.79], [3.61, 2.25, 34.08], [1.56, 4.67, 32.67], [3.61, 3.46, 31.96], [1.56, 5.88, 43.29], [3.61, 4.67, 42.58], [1.56, 7.09, 41.16], [3.61, 5.88, 40.45], [1.56, 5.88, 39.04], [3.61, 4.67, 38.33], [1.56, 7.09, 36.91], [3.61, 5.88, 36.21], [1.56, 5.88, 34.79], [3.61, 4.67, 34.08], [1.56, 7.09, 32.67], [3.61, 5.88, 31.96], [1.56, 8.3, 43.29], [3.61, 7.09, 42.58], [1.56, 9.51, 41.16], [3.61, 8.3, 40.45], [1.56, 8.3, 39.04], [3.61, 7.09, 38.33], [1.56, 9.51, 36.91], [3.61, 8.3, 36.21], [1.56, 8.3, 34.79], [3.61, 7.09, 34.08], [1.56, 9.51, 32.67], [3.61, 8.3, 31.96], [1.56, 1.03, 43.29], [3.61, 9.51, 42.58], [1.56, 2.25, 41.16], [3.61, 1.03, 40.45], [1.56, 1.03, 39.04], [3.61, 9.51, 38.33], [1.56, 2.25, 36.91], [3.61, 1.03, 36.21], [1.56, 1.03, 34.79], [3.61, 9.51, 34.08], [1.56, 2.25, 32.67], [3.61, 1.03, 31.96]], "relaxed_positions_A": [[2.06, 2.89, 7.11], [2.05, 5.64, 7.92], [0.0, 1.05, 7.75], [2.06, 8.47, 7.88], [0.0, 5.33, 9.8], [0.0, 8.21, 10.08], [2.06, 3.22, 10.06], [0.0, 1.31, 10.62], [2.06, 7.89, 12.31], [2.06, 1.06, 12.71], [0.0, 5.9, 12.71], [2.06, 3.92, 13.11], [4.11, 0.82, 14.72], [0.0, 3.68, 15.12], [2.06, 8.52, 15.12], [0.0, 6.54, 15.53], [2.06, 3.43, 17.14], [2.06, 6.29, 17.54], [0.0, 1.45, 17.54], [2.06, 9.15, 17.94], [4.11, 6.05, 19.55], [0.0, 8.91, 19.95], [2.06, 4.07, 19.95], [0.0, 2.08, 20.36], [2.06, 8.67, 21.97], [2.06, 1.84, 22.37], [0.0, 6.68, 22.37], [2.06, 4.7, 22.77], [4.11, 1.6, 24.38], [0.0, 4.46, 24.78], [2.06, 9.3, 24.78], [0.01, 7.28, 25.25], [2.06, 4.21, 27.0], [2.07, 7.06, 27.29], [4.09, 2.13, 27.15], [2.07, 0.19, 27.58], [3.97, 6.94, 29.54], [1.62, 9.26, 30.27], [1.81, 4.78, 30.1], [0.36, 2.36, 29.95], [1.56, 3.46, 43.29], [3.62, 2.25, 42.58], [1.56, 4.68, 41.16], [3.62, 3.46, 40.45], [1.56, 3.46, 39.04], [3.62, 2.25, 38.33], [1.55, 4.68, 36.91], [3.61, 3.46, 36.18], [1.55, 3.45, 34.78], [3.6, 2.25, 34.02], [1.57, 4.7, 32.7], [3.59, 3.5, 31.99], [1.56, 5.89, 43.29], [3.62, 4.68, 42.58], [1.56, 7.1, 41.16], [3.62, 5.89, 40.45], [1.56, 5.89, 39.04], [3.62, 4.68, 38.33], [1.56, 7.1, 36.93], [3.62, 5.9, 36.17], [1.56, 5.9, 34.78], [3.62, 4.69, 34.08], [1.59, 7.11, 32.57], [3.65, 5.85, 31.9], [1.56, 8.31, 43.29], [3.62, 7.1, 42.58], [1.56, 9.52, 41.16], [3.62, 8.31, 40.45], [1.56, 8.31, 39.04], [3.62, 7.1, 38.33], [1.56, 9.51, 36.92], [3.62, 8.3, 36.18], [1.56, 8.28, 34.79], [3.63, 7.11, 33.96], [1.58, 9.5, 32.72], [3.64, 8.31, 31.81], [1.56, 1.04, 43.29], [3.62, 9.52, 42.58], [1.56, 2.25, 41.16], [3.62, 1.04, 40.45], [1.56, 1.04, 39.04], [3.62, 9.52, 38.33], [1.55, 2.25, 36.93], [3.62, 1.04, 36.18], [1.55, 1.05, 34.79], [3.62, 9.51, 34.08], [1.55, 2.23, 32.61], [3.63, 0.96, 31.96]], "largest_force_eV_per_A": 0.061}, "notes_on_the_results": {"warnings": ["The joined cell has rearranged, moving an atom of Mn in MnTe by 1.8 Å, and another search could end elsewhere."]}, "run_times": ["structure search with the learned potential PET-MAD and D3 (88 atoms): 159 s on 16 vCPUs (AMD EPYC).", "r²SCAN+rVV10 potentials and edges of a bulk crystal in our DFT code (4 atoms): 6 s on 16 vCPUs (AMD EPYC).", "HSE06 band edges of a bulk crystal in our DFT code (4 atoms): 14 s on 16 vCPUs (AMD EPYC).", "r²SCAN+rVV10 relaxation of a slab in our DFT code, 3 runs (40 to 88 atoms): 87 to 809 s each on 16 vCPUs (AMD EPYC, Intel Xeon).", "r²SCAN+rVV10 single point of a slab in our DFT code (88 atoms): 522 s on 60 vCPUs (Intel Xeon).", "r²SCAN+rVV10 single point of a slab in our DFT code, 2 runs (40 to 48 atoms): 98 to 147 s each on 16 vCPUs (AMD EPYC)."]}